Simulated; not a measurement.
{"reaction": "WOCl4 + SiH2Cl2 → WH(O)Cl3 + SiHCl3", "what": "Exchange of ligands in the gas: Cl on W changes places with H on the Si of SiH2Cl2.", "about": "One reaction of two uncharged molecules in the gas. The first is a precursor for atomic layer or chemical vapour deposition, a fragment of one or the product of its earlier exchanges, and the other a co-reactant, etchant, by-product or radical that it may meet. Such reactions run where doses overlap, and are only analogues of those on a surface. The reaction was listed by rule, so the same pair may react faster in another way, and its molecules may never have been made. Each is taken as a monomer, though some, such as BH3 and many of Al's, dimerise. Formulas show which atoms are joined, and no multiple bonds.", "method": {"program": "PySCF 2.15.1, in Gaussian basis sets with density fitting. Elements beyond Kr have scalar-relativistic core potentials, and lighter ones no relativity.", "search": "The learned potential OrbMol-v2 searched each molecule's shapes, conformers and spins. It sought the path from random guesses with the bonds half made, and by drawing the free molecules together, and followed each saddle down on both sides. Isomers of one complex are taken to interconvert freely.", "structures": "The lowest few forms of each molecule and the lowest path's saddles were relaxed in ωB97X-D3(BJ), in def2-TZVP with def2-SVP on C and H. So were that path's intermediates, and the reactants' complex and the deepest one where the potential binds them by over 34 kJ/mol, in one whole spin. That functional also gave the harmonic vibrations (by finite differences), the dipoles, the Mayer bond orders and the Hirshfeld charges, whose free atoms are spherical, spin-restricted Hartree–Fock ones.", "energies": "Single points on those structures in def2-TZVPD, with no counterpoise correction. ωB97M-V is the main method, and each molecule has the spin that is lowest in it. Open shells are unrestricted, and so is a singlet saddle, pair's complex or molecule with a partly filled d shell, where ωB97X-D3(BJ) finds that lower. Those states were tested for stability only in that functional, from which the others start. The d⁰ molecules of Cr, Ru and Os were tested too, unless a doubt says otherwise, but are taken as open shells only where all four functionals prefer that by 8 kJ/mol or more, since exact exchange favours it. Other singlet molecules are restricted and untested. r²SCAN has no exact exchange, and usually puts barriers too low. Spin–orbit coupling is left out, but for the levels of free O, OH and halogen atoms, which are from separate first-order PBE0 runs in our DFT code.", "CCSD(T)": "On restricted Hartree–Fock orbitals with a frozen core, in def2-TZVPP, plus MP2's change on going to def2-QZVPP. It isn't extrapolated to a complete basis. Transition metals' outer s and p shells, and the d shells of Ga to Br and In to I, are correlated in these valence bases with no counterpoise correction, which overbinds their saddles and complexes (by up to 26 kJ/mol, or 39%, in a few tests in MP2).", "thermal_terms": "Ideal gases at 1 bar, of rigid rotors with unscaled harmonic vibrations, each in one conformer. The entropy of modes under about 100 cm⁻¹ is damped by Grimme's formula. All the methods share these terms.", "rates": "Transition-state theory from the free reactants over each saddle, with Eckart's tunnelling. That is in series with their meeting, as hard spheres 5 Å across, and with the products' parting, by detailed balance with such a meeting (or for a single product, with its falling apart at kT/h). They're forward rates, in the limit of high pressure, with any complex in a steady state. An error of 10 kJ/mol changes one eightfold at 300 °C. The shared entropies' error can be tenfold too, and isn't in the spread."}, "known_errors": ["Against measurements on small molecules, ωB97M-V missed three of our five marks. Its reaction enthalpies are off by 7 kJ/mol on average (8%) in 27 cases with no transition metal, which passed, and by 20 (24%) in 14 with one, which missed. Its 16 rates of abstraction are off threefold on average, which passed. Its 12 other rates are off twentyfold, and their changes between like cases by 106%, which missed. The worst are its only two of transition metals: Ti(NMe2)4 with NH3 is ten million times too slow, for no known reason, and Fe(CO)4 with H2, which changes spin, 20,000 times too fast. Its 20 activation energies are off by 7 kJ/mol (42%), which missed. In that order CCSD(T), which lacks that Ti case, is off by 6%, 16%, elevenfold, eightfold and 21%. Four more cases have no calculated rate. Nearly all the rates are of silanes and germanes, and none is of Mo, W, Ru, Rh or Ir, nor of an exchange between centres, a silylation, an addition to an oxo or a transfer of O.", "In 47 random cases with a rate, most of them small, a separate search from other random starts gave one over ten times higher in 1 (2%), by 300,000 times, and over ten times lower in 2.", "DFT refines only the potential's lowest saddle for a stage, unless that fails. "], "molecules": {"WOCl4": {"spin": "singlet", "reacting_bonds": ["W–Cl 2.28 Å, order 1.10"], "charges_e": ["W +0.69"], "dipole_D": 0.46, "symmetry_number": 4}, "SiH2Cl2": {"spin": "singlet", "reacting_bonds": ["Si–H 1.47 Å, order 0.94"], "charges_e": ["Si +0.35"], "dipole_D": 1.23, "symmetry_number": 2}, "WH(O)Cl3": {"spin": "singlet", "reacting_bonds": ["W–H 1.69 Å, order 0.91"], "charges_e": ["W +0.64"], "dipole_D": 0.66, "symmetry_number": 1}, "SiHCl3": {"spin": "singlet", "reacting_bonds": ["Si–Cl 2.03 Å, order 1.22"], "charges_e": ["Si +0.35"], "dipole_D": 0.83, "symmetry_number": 3}}, "reaction_enthalpy_at_298_K_kJ_mol": {"ωB97M-V": -24.4, "PW6B95-D3(BJ)": -13.3, "PBE0-D3(BJ)": -16.1, "r²SCAN-D4": -9.1, "CCSD(T)": -16.7, "range": "15.3 kJ/mol, 96% of their mean size", "signs": "agree"}, "of_which_zero_point_kJ_mol": 0.7, "reaction_entropy_at_298_K_J_mol_K": 13.4, "ωB97M-V_reaction_free_energy_at_1_bar_kJ_mol": {"100 °C": -29.6, "200 °C": -31.1, "300 °C": -32.6, "400 °C": -34.1}, "paths": [{"whole_spin": "singlet", "tries": 192, "path": "The lowest found. A lower one may exist.", "stages": [{"saddle_between": "the reactants' complex and the products' complex, by descents in DFT", "imaginary_mode_cm-1": "57i", "enthalpy_over_the_free_reactants_at_298_K_kJ_mol": {"ωB97M-V": 71.8, "PW6B95-D3(BJ)": 63.4, "PBE0-D3(BJ)": 64.4, "r²SCAN-D4": 74.1, "CCSD(T)": 72.8, "range": "10.7 kJ/mol, 15% of their mean size", "signs": "agree"}, "of_which_zero_point_kJ_mol": 4.3, "entropy_at_298_K_J_mol_K": -177.4, "parting": ["W–Cl 2.61 Å, order 0.44", "Si–H 1.67 Å, order 0.43"], "forming": ["W–H 1.80 Å, order 0.47", "Si–Cl 2.30 Å, order 0.72"], "other_bonds_between_the_two": ["W–Si 3.09 Å, order 0.17"], "charge_on_the_first_reactants_atoms_e": 0.07, "structure_Å": "W 0.00 0.00 0.00; Cl -1.89 0.61 -1.09; Cl 1.47 1.43 -0.93; Cl 0.35 -1.51 -2.11; Cl 1.48 -1.51 0.89; O -0.39 0.69 1.47; Cl -1.25 -3.63 1.22; Si -0.76 -2.92 -0.67; H -1.04 -1.47 0.10; H 0.23 -3.94 -1.03; Cl -2.49 -2.99 -1.72"}]}], "rates": {"°C": [100, 200, 300, 400], "log10_rate_constant_cm3_per_molecule_and_s": {"ωB97M-V": [-25.8, -23.6, -22.1, -21.0], "PW6B95-D3(BJ)": [-24.6, -22.6, -21.3, -20.4], "PBE0-D3(BJ)": [-24.8, -22.7, -21.4, -20.5], "r²SCAN-D4": [-26.1, -23.8, -22.3, -21.2], "CCSD(T)": [-25.9, -23.7, -22.2, -21.1], "range": [1.5, 1.2, 1.0, 0.8]}, "ωB97M-V_log10_chance_per_collision": [-16.2, -14.0, -12.6, -11.6], "ωB97M-V_limited_at_300_°C_by": "a saddle", "ωB97M-V_tunnelling_factor_at_the_highest_saddle": [1.0, 1.0, 1.0, 1.0]}, "run_times": ["search over shapes, conformers and spins, with the learned potential OrbMol-v2, 4 runs (5 to 6 atoms): 13 to 22 s each on 4 vCPUs (AMD EPYC, Intel Xeon).", "ωB97X-D3(BJ) relaxations and vibrations, and single points in four functionals, in PySCF, 3 runs (5 to 6 atoms): 83 to 356 s each on 8 vCPUs (AMD EPYC, Intel Xeon).", "ωB97X-D3(BJ) relaxations and vibrations, and single points in four functionals, in PySCF (5 atoms): 66 s on 4 vCPUs (AMD EPYC).", "search for a reaction's path, with the learned potential OrbMol-v2, 2 runs (11 atoms): 274 to 360 s each on 16 vCPUs (AMD EPYC).", "ωB97X-D3(BJ) saddle search and vibrations, and single points in four functionals, in PySCF (11 atoms): 3,472 s on 16 vCPUs (Intel Xeon).", "CCSD(T) in a triple-zeta basis, and MP2 in that and a quadruple-zeta one, in PySCF (11 atoms): 4,238 s on 32 vCPUs (AMD EPYC).", "CCSD(T) in a triple-zeta basis, and MP2 in that and a quadruple-zeta one, in PySCF, 2 runs (6 atoms): 477 to 892 s each on 8 vCPUs (AMD EPYC).", "CCSD(T) in a triple-zeta basis, and MP2 in that and a quadruple-zeta one, in PySCF, 2 runs (5 atoms): 63 to 143 s each on 4 vCPUs (AMD EPYC)."]}